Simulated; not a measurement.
{"material": "Pa-3 PdAs₂(110) on Fm-3m CaO(100)", "family": "metals on semiconductors and insulators", "design": {"substrate": "CaO", "film": "PdAs2", "fit": 1}, "method": "One abrupt interface between two stoichiometric slabs in vacuum, at 0 K, with the film strained to the substrate. Indices are on the axes of each space group's standard setting. Each crystal was relaxed beforehand in r²SCAN+rVV10 in VASP. The learned potential PET-MAD ranked its faces and endings, and with D3 chose the arrangement, and but for magnetic metals and some other magnets set the film's thinning and inner displacements and each slab's far face, which DFT holds as they are. r²SCAN+rVV10 in our DFT code (PAW, 480 eV, dipole correction) relaxed up to 6 Å on each side of the interface, and the same atoms of each slab alone, for up to three pairs of endings. The values are those of the pair with the highest work of separation less the cost of its two cuts, which is the potential's less what the bare slabs gain in DFT. Band edges are those of the unstrained bulk crystals in HSE06, plus any spin–orbit shift from r²SCAN in VASP, lined up by the atoms' potentials in each slab's middle, and followed to the interface along any field there.", "check_against_measurements": {"summary": "The barriers were compared with published measurements on 249 pairs, whatever face was measured and with a pair's two barriers related by its measured gap, and were 0.45 eV off for electrons and 0.53 for holes (root mean square), with the largest misses on wide gaps. Their differences between two substrates under one metal beat predicting none, though for electrons only narrowly without the gaps of over 5 eV, but those between two metals on one substrate didn't: they were 0.44 eV off against 0.38, though 70% of those measured at 0.2 eV or more had the right sign. The works were compared with those of 62 pairs, mostly from liquid drops on ceramics or glass and then raised by 28% (the median by which the solid metals' calculated surface energies exceed their liquids' measured surface tensions), and were 0.76 J/m² too high on average, most of all on nitrides, SiC and diamond, and their differences were worse than predicting none (1.04 against 0.54 J/m²). The dipole is unchecked. Where two metals' barriers were calculated to differ by 0.65 eV or more, the measured difference was typically a third of that, so a ranking of metals is the calculation's, and may not hold in real contacts. The 25 electron barriers that were calculated at 0.6 eV or less, with 1.5 eV or more for holes, were 0.5 eV too low on average. About a fifth of the library was added after this comparison: most of its magnets, ordered alloys and semimetals, every crystal of over 24 atoms, and those with Pr, Nd or a noble gas. Eleven electron barriers with those metals, seven of them Cr's, were then 0.77 eV off, or 0.43 without Cr on BN, which was 2.2 eV too low. Three more were stopped unfinished.", "properties": {"electron barrier": {"bar": "missed, with an error in a change of substrate of 0.63 eV, against a bar of 0.40 and 1.31 for predicting no change", "least_change_taken_as_resolved": "0.65 eV"}, "hole barrier": {"bar": "missed, with an error in a change of substrate of 0.80 eV, against a bar of 0.40 and 1.71 for predicting no change", "least_change_taken_as_resolved": "0.8 eV"}}, "failed": {"a barrier's change between two metals on one substrate": "an error of 0.44 eV, against a bar of 0.40 and 0.38 for predicting no change", "work of separation": "an error in a change of 1.04 J/m², against a bar of 0.45 and 0.54 for predicting no change"}}, "known_limit": "Against measurements of liquid metals on crystals with a gap, this method's works of separation did worse than predicting no change. They are those of ideal, clean faces, and can be many times the measured ones, above all on diamond, SiC and nitrides. Our DFT code often warns that a k-mesh, which is shifted off Γ, lacks the crystal's symmetry. For 107 bulk crystals with that warning, the HSE06 gaps were within 0.1 eV of VASP's. Its effect on the slabs is untested.", "warnings": ["Nothing tests whether the two crystals would react, or whether this interface could be grown. Other faces, endings or oxygen contents can give very different values."], "caution": "Some of these results are doubtful; see the notes after them.", "substrate": {"formula": "CaO", "space_group": "Fm-3m", "lattice_lengths_A": [4.793, 4.793, 4.793], "face": "(100)", "cells_in_the_ending": 1, "outer_planes_before_relaxing": "CaO, CaO at 2.4 Å", "hse06_gap_eV": 5.31, "r2scan_rvv10_gap_without_spin_orbit_coupling_eV": 4.16, "spin_orbit_coupling_included": false, "bare_ionisation_energy_eV": 5.2, "bare_electron_affinity_eV": -0.12}, "film": {"formula": "PdAs2", "space_group": "Pa-3", "lattice_lengths_A": [6.01, 6.01, 6.01], "face": "(110)", "cells_in_the_ending": 1, "outer_planes_before_relaxing": "As, Pd₂As₂ at 1.0 Å, As₂ at 2.1 Å", "note": "The lattice lengths are the unstrained crystal's, and the bare levels the strained film's.", "bare_work_function_eV": 4.77}, "fit": "2 cells of PdAs₂(110) on 9 of CaO(100), with [1-1-1] along [011], in 103.4 Å² and 216 atoms; the film is strained by +3.6% and −2.3% in the plane and −0.2% along its normal", "values": {"electron_barrier_eV": 2.74, "hole_barrier_eV": 2.57, "work_of_separation_J_per_m2": 0.6, "shortest_distance_across_A": 1.9, "interface_dipole_eV": 2.14}, "standard_errors": {}, "definitions": {"electron_barrier_eV": "The substrate's conduction edge less the Fermi level.", "hole_barrier_eV": "The Fermi level less the substrate's valence edge.", "work_of_separation_J_per_m2": "The energy to part the interface into two relaxed slabs, with the film still strained.", "shortest_distance_across_A": "The shortest distance between an atom of the substrate and one of the film.", "interface_dipole_eV": "How far joining raises the film's levels against the substrate's, from where a common vacuum level puts them."}, "search": ["the learned potential PET-MAD, with D3's dispersion, relaxed 32 placings, and has a work of separation of 0.75 J/m² for this one", "CaO ends, before relaxing and in one cell of its face, in CaO, CaO at 2.4 Å", "PdAs₂ ends, before relaxing and in one cell of its face, in As, Pd₂As₂ at 1.0 Å, As₂ at 2.1 Å"], "other_endings": [], "bonding": "shortest distance across 1.90 Å (As–O, the film's atom first); contacts within 1.17 times their covalent radii and 0.7 Å of both atoms' shortest: As–O 1.9 per nm² at 1.90–1.94 Å, As–Ca 3.9 per nm² at 3.06–3.35 Å, Pd–Ca 3.9 per nm² at 3.18–3.39 Å", "structure": {"cell_A": [[-10.168, 0.0, 0.0], [-3.389, -10.168, 0.0], [0.0, 0.0, 44.8]], "symbols": "Ca O Ca O Ca O Ca O Ca O Ca O Ca O Ca O Ca O Ca O Ca O Ca O Ca O Ca O Ca O Ca O Ca O Ca O Ca O Ca O Ca O Ca O Ca O Ca O Ca O Ca O Ca O Ca O Ca O Ca O Ca O Ca O Ca O Ca O Ca O Ca O Ca O Ca O Ca O Ca O Ca O Ca O Ca O Ca O Ca O Ca O Ca O Ca O Ca O Ca O Ca O Ca O Ca O Ca O Ca O Ca O Ca O Ca O Ca O Ca O Ca O Ca O Ca O Ca O Ca O Ca O Ca O Ca O Ca O Ca O Ca O Ca O As Pd Pd As As As As Pd Pd As As As As Pd Pd As As As As Pd Pd As As As As Pd Pd As As As As Pd Pd As As As As Pd Pd As As As As Pd Pd As As As As Pd Pd As As As As Pd Pd As As As As Pd Pd As As As As Pd Pd As As As", "substrate_atoms": 144, "positions_from_the_learned_potential_A": [[-8.47, -5.09, 6.85], [-10.17, -6.78, 6.88], [-10.17, -6.78, 9.21], [-8.47, -5.08, 9.22], [-8.47, -5.08, 11.6], [-10.17, -6.78, 11.6], [-10.17, -6.78, 14.0], [-8.47, -5.08, 14.0], [-8.47, -5.08, 16.4], [-10.17, -6.78, 16.4], [-10.17, -6.78, 18.79], [-8.47, -5.08, 18.79], [-8.45, -5.08, 21.17], [-10.14, -6.8, 21.17], [-10.29, -6.7, 23.51], [-8.46, -5.1, 23.44], [-8.47, -1.7, 6.85], [-10.17, -3.39, 6.88], [-10.17, -3.39, 9.21], [-8.47, -1.69, 9.22], [-8.47, -1.69, 11.6], [-10.17, -3.39, 11.6], [-10.17, -3.39, 14.0], [-8.47, -1.69, 14.0], [-8.47, -1.69, 16.4], [-10.17, -3.39, 16.4], [-10.17, -3.39, 18.79], [-8.47, -1.69, 18.79], [-8.47, -1.7, 21.17], [-10.18, -3.38, 21.18], [-10.07, -3.48, 23.58], [-8.5, -1.71, 23.42], [-5.08, -5.09, 6.85], [-6.78, -6.78, 6.88], [-6.78, -6.78, 9.21], [-5.08, -5.08, 9.22], [-5.08, -5.08, 11.6], [-6.78, -6.78, 11.6], [-6.78, -6.78, 14.0], [-5.08, -5.08, 14.0], [-5.08, -5.08, 16.4], [-6.78, -6.78, 16.4], [-6.78, -6.78, 18.79], [-5.08, -5.08, 18.79], [-5.08, -5.08, 21.15], [-6.8, -6.81, 21.19], [-6.67, -6.66, 23.57], [-5.1, -5.05, 23.4], [-5.08, -1.7, 6.85], [-6.78, -3.39, 6.88], [-6.78, -3.39, 9.21], [-5.08, -1.69, 9.22], [-5.08, -1.69, 11.6], [-6.78, -3.39, 11.6], [-6.78, -3.39, 14.0], [-5.08, -1.69, 14.0], [-5.08, -1.69, 16.4], [-6.78, -3.39, 16.4], [-6.78, -3.39, 18.79], [-5.08, -1.69, 18.79], [-5.08, -1.69, 21.22], [-6.77, -3.38, 21.16], [-6.78, -3.37, 23.63], [-5.05, -1.65, 23.52], [-8.47, -8.48, 6.85], [-6.78, -0.0, 6.88], [-6.78, -0.0, 9.21], [-8.47, -8.47, 9.22], [-8.47, -8.47, 11.6], [-6.78, 0.0, 11.6], [-10.17, -10.17, 14.0], [-8.47, -8.47, 14.0], [-8.47, -8.47, 16.4], [-6.78, 0.0, 16.4], [-6.78, 0.0, 18.79], [-8.47, -8.47, 18.79], [-8.48, -8.47, 21.16], [-10.13, -10.13, 21.21], [-6.85, -0.07, 23.68], [-8.51, -8.4, 23.92], [-11.86, -5.09, 6.85], [-3.39, -6.78, 6.88], [-3.39, -6.78, 9.21], [-1.7, -5.08, 9.22], [-1.69, -5.08, 11.6], [-3.39, -6.78, 11.6], [-3.39, -6.78, 14.0], [-1.69, -5.08, 14.0], [-1.69, -5.08, 16.4], [-3.39, -6.78, 16.4], [-3.39, -6.78, 18.79], [-1.69, -5.08, 18.79], [-1.71, -5.07, 21.16], [-3.39, -6.78, 21.16], [-3.37, -6.8, 23.6], [-1.71, -5.08, 23.43], [-1.69, -1.7, 6.85], [-3.39, -3.39, 6.88], [-3.39, -3.39, 9.21], [-1.7, -1.69, 9.22], [-1.69, -1.69, 11.6], [-3.39, -3.39, 11.6], [-3.39, -3.39, 14.0], [-1.69, -1.69, 14.0], [-1.69, -1.69, 16.4], [-3.39, -3.39, 16.4], [-3.39, -3.39, 18.79], [-1.69, -1.69, 18.79], [-1.69, -1.7, 21.2], [-3.38, -3.36, 21.19], [-3.49, -3.5, 23.6], [-1.66, -1.7, 23.62], [-5.08, -8.48, 6.85], [-3.39, -0.0, 6.88], [-3.39, -0.0, 9.21], [-5.08, -8.47, 9.22], [-5.08, -8.47, 11.6], [-3.39, 0.0, 11.6], [-3.39, 0.0, 14.0], [-5.08, -8.47, 14.0], [-5.08, -8.47, 16.4], [-3.39, 0.0, 16.4], [-6.78, -10.17, 18.79], [-5.08, -8.47, 18.79], [-5.08, -8.48, 21.2], [-6.79, -10.15, 21.26], [-6.77, -10.15, 23.69], [-5.1, -8.49, 23.5], [-11.86, -8.48, 6.85], [-10.17, -0.0, 6.88], [-10.17, -0.0, 9.21], [-11.86, -8.47, 9.22], [-11.86, -8.47, 11.6], [-10.17, 0.0, 11.6], [-10.17, 0.0, 14.0], [-11.86, -8.47, 14.0], [-11.86, -8.47, 16.4], [-10.17, 0.0, 16.4], [-3.39, -10.17, 18.79], [-11.86, -8.47, 18.79], [-11.87, -8.48, 21.17], [-0.02, -0.02, 21.19], [-13.48, -10.12, 23.61], [-11.84, -8.48, 23.45], [-6.76, -2.49, 37.95], [-7.31, -7.6, 36.93], [-7.39, -0.31, 36.96], [-5.24, -8.93, 36.96], [-9.24, -6.24, 37.26], [-11.91, -8.33, 36.27], [-8.59, -9.61, 36.18], [-7.22, -3.87, 34.87], [-10.62, -6.4, 35.12], [-6.75, -6.31, 34.97], [-7.75, -1.4, 34.85], [-9.32, -8.4, 34.14], [-5.99, -9.67, 33.86], [-7.19, -0.03, 32.85], [-7.24, -7.69, 32.89], [-5.09, -1.41, 32.91], [-12.64, -8.8, 32.84], [-8.49, -5.72, 31.89], [-5.11, -6.98, 31.73], [-10.62, -6.4, 30.77], [-7.21, -3.84, 30.74], [-10.13, -8.93, 30.71], [-7.73, -8.97, 30.77], [-5.9, -5.79, 29.78], [-5.91, -2.03, 29.49], [-7.22, -7.65, 28.7], [-7.2, -0.05, 28.54], [-5.18, -9.03, 28.66], [-9.28, -6.25, 28.73], [-11.78, -8.21, 27.51], [-8.41, -9.55, 27.4], [-7.22, -3.82, 26.69], [-10.46, -6.33, 26.6], [-6.66, -6.23, 26.69], [-7.6, -1.4, 26.38], [-8.6, -7.76, 25.72], [-3.37, -7.57, 37.95], [-10.7, -2.51, 36.93], [-4.0, -5.39, 36.96], [-8.63, -3.84, 36.96], [-2.46, -1.16, 37.26], [-5.13, -3.25, 36.27], [-1.81, -4.52, 36.18], [-3.83, -8.95, 34.87], [-3.84, -1.31, 35.12], [-10.14, -1.23, 34.97], [-4.36, -6.49, 34.85], [-2.54, -3.32, 34.14], [-9.38, -4.58, 33.86], [-3.8, -5.11, 32.85], [-10.63, -2.61, 32.89], [-11.87, -6.5, 32.91], [-5.86, -3.72, 32.84], [-1.71, -0.63, 31.89], [-8.49, -1.9, 31.73], [-3.85, -1.32, 30.75], [-3.81, -8.92, 30.73], [-3.35, -3.84, 30.7], [-11.12, -3.87, 30.75], [-9.29, -0.71, 29.78], [-2.51, -7.08, 29.51], [-10.63, -2.57, 28.66], [-3.79, -5.11, 28.54], [-8.6, -3.95, 28.67], [-2.52, -1.17, 28.69], [-5.0, -3.15, 27.48], [-1.63, -4.43, 27.32], [-3.81, -8.82, 26.66], [-3.69, -1.24, 26.54], [-9.98, -1.04, 26.74], [-4.24, -6.45, 26.45], [-1.69, -2.14, 25.53]], "relaxed_positions_A": [[-8.47, -5.09, 6.85], [-10.17, -6.78, 6.88], [-10.17, -6.78, 9.21], [-8.47, -5.08, 9.22], [-8.47, -5.08, 11.6], [-10.17, -6.78, 11.6], [-10.17, -6.78, 14.0], [-8.47, -5.08, 14.0], [-8.47, -5.08, 16.4], [-10.17, -6.78, 16.4], [-10.17, -6.78, 18.79], [-8.47, -5.08, 18.79], [-8.46, -5.08, 21.17], [-10.14, -6.8, 21.18], [-10.28, -6.7, 23.51], [-8.45, -5.09, 23.45], [-8.47, -1.7, 6.85], [-10.17, -3.39, 6.88], [-10.17, -3.39, 9.21], [-8.47, -1.69, 9.22], [-8.47, -1.69, 11.6], [-10.17, -3.39, 11.6], [-10.17, -3.39, 14.0], [-8.47, -1.69, 14.0], [-8.47, -1.69, 16.4], [-10.17, -3.39, 16.4], [-10.17, -3.39, 18.79], [-8.47, -1.69, 18.79], [-8.47, -1.7, 21.17], [-10.18, -3.38, 21.18], [-10.07, -3.47, 23.58], [-8.49, -1.7, 23.43], [-5.08, -5.09, 6.85], [-6.78, -6.78, 6.88], [-6.78, -6.78, 9.21], [-5.08, -5.08, 9.22], [-5.08, -5.08, 11.6], [-6.78, -6.78, 11.6], [-6.78, -6.78, 14.0], [-5.08, -5.08, 14.0], [-5.08, -5.08, 16.4], [-6.78, -6.78, 16.4], [-6.78, -6.78, 18.79], [-5.08, -5.08, 18.79], [-5.08, -5.08, 21.15], [-6.8, -6.8, 21.2], [-6.67, -6.66, 23.57], [-5.09, -5.06, 23.41], [-5.08, -1.7, 6.85], [-6.78, -3.39, 6.88], [-6.78, -3.39, 9.21], [-5.08, -1.69, 9.22], [-5.08, -1.69, 11.6], [-6.78, -3.39, 11.6], [-6.78, -3.39, 14.0], [-5.08, -1.69, 14.0], [-5.08, -1.69, 16.4], [-6.78, -3.39, 16.4], [-6.78, -3.39, 18.79], [-5.08, -1.69, 18.79], [-5.08, -1.68, 21.21], [-6.77, -3.38, 21.17], [-6.77, -3.37, 23.6], [-5.05, -1.66, 23.5], [-8.47, -8.48, 6.85], [-6.78, -0.0, 6.88], [-6.78, -0.0, 9.21], [-8.47, -8.47, 9.22], [-8.47, -8.47, 11.6], [-6.78, 0.0, 11.6], [-10.17, -10.17, 14.0], [-8.47, -8.47, 14.0], [-8.47, -8.47, 16.4], [-6.78, 0.0, 16.4], [-6.78, 0.0, 18.79], [-8.47, -8.47, 18.79], [-8.47, -8.47, 21.15], [-10.13, -10.14, 21.22], [-6.85, -0.08, 23.68], [-8.49, -8.4, 23.96], [-11.86, -5.09, 6.85], [-3.39, -6.78, 6.88], [-3.39, -6.78, 9.21], [-1.7, -5.08, 9.22], [-1.69, -5.08, 11.6], [-3.39, -6.78, 11.6], [-3.39, -6.78, 14.0], [-1.69, -5.08, 14.0], [-1.69, -5.08, 16.4], [-3.39, -6.78, 16.4], [-3.39, -6.78, 18.79], [-1.69, -5.08, 18.79], [-1.71, -5.07, 21.16], [-3.39, -6.78, 21.16], [-3.37, -6.79, 23.59], [-1.71, -5.08, 23.42], [-1.69, -1.7, 6.85], [-3.39, -3.39, 6.88], [-3.39, -3.39, 9.21], [-1.7, -1.69, 9.22], [-1.69, -1.69, 11.6], [-3.39, -3.39, 11.6], [-3.39, -3.39, 14.0], [-1.69, -1.69, 14.0], [-1.69, -1.69, 16.4], [-3.39, -3.39, 16.4], [-3.39, -3.39, 18.79], [-1.69, -1.69, 18.79], [-1.69, -1.7, 21.19], [-3.37, -3.37, 21.19], [-3.48, -3.5, 23.59], [-1.66, -1.69, 23.63], [-5.08, -8.48, 6.85], [-3.39, -0.0, 6.88], [-3.39, -0.0, 9.21], [-5.08, -8.47, 9.22], [-5.08, -8.47, 11.6], [-3.39, 0.0, 11.6], [-3.39, 0.0, 14.0], [-5.08, -8.47, 14.0], [-5.08, -8.47, 16.4], [-3.39, 0.0, 16.4], [-6.78, -10.17, 18.79], [-5.08, -8.47, 18.79], [-5.08, -8.47, 21.2], [-6.79, -10.15, 21.25], [-6.76, -10.15, 23.69], [-5.09, -8.49, 23.49], [-11.86, -8.48, 6.85], [-10.17, -0.0, 6.88], [-10.17, -0.0, 9.21], [-11.86, -8.47, 9.22], [-11.86, -8.47, 11.6], [-10.17, 0.0, 11.6], [-10.17, 0.0, 14.0], [-11.86, -8.47, 14.0], [-11.86, -8.47, 16.4], [-10.17, 0.0, 16.4], [-3.39, -10.17, 18.79], [-11.86, -8.47, 18.79], [-11.86, -8.48, 21.17], [-0.01, -0.01, 21.19], [-13.48, -10.1, 23.59], [-11.83, -8.48, 23.45], [-6.8, -2.49, 37.98], [-7.35, -7.6, 36.95], [-7.43, -0.31, 36.98], [-5.28, -8.93, 36.98], [-9.29, -6.24, 37.28], [-11.95, -8.34, 36.29], [-8.64, -9.61, 36.2], [-7.27, -3.87, 34.89], [-10.66, -6.4, 35.14], [-6.79, -6.32, 34.99], [-7.79, -1.41, 34.87], [-9.36, -8.41, 34.17], [-6.04, -9.67, 33.88], [-7.23, -0.04, 32.88], [-7.28, -7.7, 32.91], [-5.13, -1.42, 32.93], [-12.68, -8.81, 32.86], [-8.54, -5.72, 31.91], [-5.15, -6.99, 31.76], [-10.66, -6.41, 30.81], [-7.25, -3.85, 30.75], [-10.16, -8.93, 30.74], [-7.77, -8.96, 30.8], [-5.95, -5.78, 29.81], [-5.95, -2.06, 29.53], [-7.27, -7.64, 28.72], [-7.21, -0.07, 28.59], [-5.22, -9.04, 28.64], [-9.33, -6.25, 28.79], [-11.76, -8.26, 27.58], [-8.4, -9.56, 27.41], [-7.16, -3.84, 26.72], [-10.5, -6.38, 26.67], [-6.67, -6.28, 26.72], [-7.55, -1.44, 26.48], [-8.62, -7.78, 25.75], [-3.41, -7.58, 37.98], [-10.74, -2.52, 36.95], [-4.04, -5.4, 36.98], [-8.67, -3.85, 36.98], [-2.51, -1.16, 37.28], [-5.17, -3.25, 36.29], [-1.86, -4.53, 36.2], [-3.88, -8.96, 34.89], [-3.88, -1.32, 35.14], [-10.18, -1.23, 34.99], [-4.4, -6.49, 34.87], [-2.58, -3.33, 34.17], [-9.43, -4.59, 33.88], [-3.84, -5.12, 32.88], [-10.67, -2.61, 32.91], [-11.91, -6.5, 32.93], [-5.91, -3.73, 32.86], [-1.76, -0.64, 31.91], [-8.54, -1.9, 31.76], [-3.89, -1.32, 30.79], [-3.85, -8.93, 30.75], [-3.38, -3.84, 30.73], [-11.16, -3.88, 30.77], [-9.34, -0.71, 29.8], [-2.54, -7.11, 29.55], [-10.68, -2.57, 28.67], [-3.81, -5.15, 28.59], [-8.64, -3.95, 28.63], [-2.57, -1.19, 28.73], [-4.96, -3.19, 27.56], [-1.65, -4.47, 27.33], [-3.76, -8.86, 26.72], [-3.72, -1.31, 26.59], [-9.96, -1.08, 26.74], [-4.25, -6.49, 26.51], [-1.68, -2.09, 25.52]], "largest_force_eV_per_A": 0.074}, "notes_on_the_results": {"warnings": ["The joined cell has rearranged, moving an atom of As in PdAs₂ by 1.5 Å, and another search could end elsewhere."]}, "run_times": ["structure search with the learned potential PET-MAD and D3 (216 atoms): 306 s on 16 vCPUs (AMD EPYC).", "r²SCAN+rVV10 potentials and edges of a bulk crystal in our DFT code (2 atoms): 4 s on 16 vCPUs (AMD EPYC).", "HSE06 band edges of a bulk crystal in our DFT code (2 atoms): 9 s on 16 vCPUs (AMD EPYC).", "r²SCAN+rVV10 relaxation of a slab in our DFT code, 3 runs (72 to 216 atoms): 96 to 1,262 s each on 16 vCPUs (AMD EPYC, Intel Xeon).", "r²SCAN+rVV10 single point of a slab in our DFT code (216 atoms): 496 s on 60 vCPUs (AMD EPYC).", "r²SCAN+rVV10 single point of a slab in our DFT code, 2 runs (72 to 144 atoms): 111 to 161 s each on 16 vCPUs (AMD EPYC)."]}